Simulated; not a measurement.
{"capacitor": "A film of polar (Pca2₁) ZrO₂ (001), 8 cation planes thick, at the polar bulk's lattice, between Al(111) electrodes", "model": "It's a periodic stack at 0 K, which starts as one domain with abrupt, coherent interfaces, though the search may move their outermost anions. One slab of the electrode joins the film's top to the next image's bottom, which shorts the capacitor. The cell's area is 26.7 Å², each plane has 2 of the film's cations, and the electrodes are strained onto it. Unless a change is named, the film starts stoichiometric, with each face ending in half of a plane of O, one for each outermost cation. Polarisation is counted from the cubic fluorite's, with every O kept between its two planes of cations.", "method": "Plane-wave PAW DFT in VASP 6.6.1 at 520 eV, with 6 irreducible k-points, Gaussian smearing of 0.15 eV and no spin. For each face the learned potential PET-MAD proposed structures, from a basin-hopping search of the registry and the outermost atoms' places, at one orientation of the electrode. Where it found several low ones, they were ranked by three DFT steps each, in a film of 6 cation planes whose middle was held as in the bulk. The whole stack's atoms and its third cell vector were then relaxed in r²SCAN+rVV10, with PET-MAD proposing the steps. Every other method is a single point on that structure. A barrier is the distance from the Fermi level to the film's band edge, extrapolated to its outermost cations along the straight line of the electrostatic potential at its middle's atoms, whose slope is the field. In a polar (001) fluorite that line is fitted with a tail from each face, which falls to 31% a plane, so its field is the one that the middle would have without the faces' distortions. r²SCAN+rVV10's edges are those of a crystal that repeats the film's middle, on a Γ-centred mesh and without spin–orbit coupling. Each other method's edges are those, moved by its difference from r²SCAN+rVV10 in the bulk. r²SCAN+rVV10, PBEsol, LDA and RPBE, whose gaps are too small, are each self-consistent in the whole stack, as is TASK, whose gap is wider. The values with HSE06's edges keep r²SCAN+rVV10's potential and Fermi level in the stack. Here HSE06 is also self-consistent in the whole stack, electrode included, on a coarser mesh of 2 irreducible k-points. Its difference from r²SCAN+rVV10 on that mesh is added to r²SCAN+rVV10's values on the usual one. A hybrid isn't reliable in metals, so neither HSE06 value is a reference for the other. As a second code, Quantum ESPRESSO 7.5 repeats PBEsol on the same structure and k-points, with PseudoDojo's norm-conserving pseudopotentials at 84 Ry.", "known_errors": "These ideal interfaces miss our marks against measured ones, which are rough, oxidised and full of defects. Our 52 barriers with HSE06's edges are a mean of 0.6 eV (28%) off, counting three that we couldn't calculate as wholly wrong, and their changes between electrodes 0.47 eV (94%), with 71% of signs right. In GaN the Fermi level always came out too near the valence band, by up to 1.2 eV. In our own tests, HSE06 in the whole stack differed from its edges alone by a mean of 0.15 eV, and by up to 0.7 (25%). An electrode twice as thick moved two stacks' barriers by up to 0.07 eV (3%), and Quantum ESPRESSO matched VASP's PBEsol barriers to a mean of 0.01 eV (under 1%). Faces of nearly the same energy can have very different barriers, and the search can miss a lower one. Between HfO₂, Hf₀.₅Zr₀.₅O₂ and ZrO₂ on one electrode, beyond the usual shift between those films, 30% of the barriers differed by over 0.25 eV (14% of their mean), and the worst by 2.5 eV, which can reverse the change on switching. So such a difference may come from the face that was found, and not from the film or electrode.", "numerical_checks": "The relaxation took 6 DFT points, and left a largest force of 0.016 eV/Å. With the faces' tails fitted, r²SCAN+rVV10's voltage across the film, as the top's barrier less the bottom's, is 0.23 V, where a plain line gives 0.07. A single point with spin ended with no moment over 0.05 µB. A finer k-mesh moves PBEsol's barriers by up to 0.007 eV (0.2% of its gap), and the voltage across the film from 0.223 to 0.215 V (by 3%).", "doubts": ["The electrode is strained by up to 6.5%."], "the_film's_bulk": {"lattice": "stress-free", "atoms_in_its_cell": 12, "that_cell's_r²SCAN+rVV10_edges_A": [5.269, 5.059, 5.081], "angles_deg": [90.0, 90.0, 90.0], "gaps_eV": {"r²SCAN+rVV10": 4.39, "PBEsol": 3.83, "LDA": 3.79, "RPBE": 3.93, "TASK": 5.1, "HSE06": 5.53}, "the_polar_phase's_r²SCAN+rVV10_polarisation_across_the_film_uC_per_cm2": 54.3, "its_PBEsol_optical_permittivity": 5.43}, "the_electrodes": {"crystal": "fcc Al", "face": "Al(111)", "r²SCAN+rVV10_bulk_a_b_c_A": [3.984, 3.984, 3.984], "principal_strains_to_fit_the_film_percent": [3.7, -6.5], "atomic_planes": 5, "atoms_in_its_first_plane": {"Al": 4}}, "outcome_polarised_upwards": "It stays polar, with 105% of the bulk's polarisation across its middle.", "barriers_at_the_bottom_and_top_eV": {"HSE06's edges on r²SCAN+rVV10's line-up": {"for_electrons": [1.73, 1.96], "for_holes": [3.78, 3.55]}, "r²SCAN+rVV10": {"for_electrons": [1.32, 1.55], "for_holes": [3.05, 2.83]}, "PBEsol": {"for_electrons": [1.1, 1.32], "for_holes": [2.71, 2.49]}, "LDA": {"for_electrons": [1.03, 1.28], "for_holes": [2.74, 2.49]}, "RPBE": {"for_electrons": [1.16, 1.39], "for_holes": [2.76, 2.53]}, "TASK": {"for_electrons": [1.57, 1.87], "for_holes": [3.51, 3.22]}, "HSE06 in the whole stack": {"for_electrons": [1.65, 1.91], "for_holes": [3.86, 3.6]}, "PBEsol in Quantum ESPRESSO": {"for_electrons": [1.1, 1.32], "for_holes": [2.72, 2.49]}}, "upward_field_in_the_film_MV_per_cm": {"r²SCAN+rVV10": 1.3, "PBEsol": 1.3, "LDA": 1.4, "RPBE": 1.3, "TASK": 1.7, "HSE06 in the whole stack": 1.5, "PBEsol in Quantum ESPRESSO": 1.3}, "barriers_on_the_coarser_mesh_eV": {"r²SCAN+rVV10": {"for_electrons": [1.39, 1.55], "for_holes": [2.99, 2.83]}, "HSE06": {"for_electrons": [1.71, 1.91], "for_holes": [3.8, 3.6]}}, "run_times": ["search for an interface's structure with the learned potential PET-MAD, 2 runs (44 atoms): 184 to 198 s each on 32 vCPUs (Intel Xeon).", "first relaxation of a capacitor with the learned potential PET-MAD, 8 runs (56 to 68 atoms): 12 to 16 s each on 8 vCPUs (AMD EPYC, Intel Xeon).", "PBEsol single points of a capacitor, and of a crystal that repeats its film's middle, in Quantum ESPRESSO (68 atoms): 899 s on 32 vCPUs (AMD EPYC)."]}